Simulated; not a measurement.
{"material": "Ruddlesden–Popper Ba₅Zr₄O₁₃, stress-free", "wanted": "its energy against competing phases", "series": ["Ruddlesden–Popper A₅Zr₄O₁₃, stress-free: A changes", "Ruddlesden–Popper Ba₅M₄O₁₃, stress-free: M changes", "Ruddlesden–Popper Baₙ₊₁ZrₙO₃ₙ₊₁, stress-free: n changes"], "method": "Plane-wave PAW DFT in VASP 6.6.1 (a patched build, r10), at 0 K and without spin, in a neutral periodic cell, Ba₁₀Zr₈O₂₆. It has a cutoff of 600 eV, mostly the GW potentials, a correction for Pulay stress, and 16 k-points, moved a quarter of a step off Γ. The learned potential PET-MAD searched for distortions from 34 shaken starts, and PBEsol relaxed its lowest minimum. Each functional relaxed the atoms and the lattice itself, and went on downhill wherever a vibration at Γ was unstable, alone or with a strain, whose stiffness was taken from the learned potential. So only distortions with this cell's period were tried. Each other phase has its own search and relaxations, in a cell and on a k-mesh of its own. HSE06's energies are for the r²SCAN+rVV10 structures, as PBEsol's on a fine k-mesh plus the hybrid's change from it on a coarse one.", "definitions": "A formula unit is that of the undoped host, Ba₅Zr₄O₁₃, with its share of any added or missing atoms. Energies have no zero-point or thermal part, and no surfaces. A cell's framework is the bonds of the cations on Zr's sites, up to 1.3 times each one's mean length. The cell counts as its phase while it keeps most of the ideal framework's bonds, gains few others, and keeps roughly its shape, so it may be tilted, distorted, or rebuilt around a dopant. Coordinations are Hoppe's effective ones. Other compounds of these elements, which weren't tried, may lie lower.", "known_errors": ["These energies have no check against measurements for such oxides.", "In four cases, finer k-meshes moved these energies by up to 1.5 meV per formula unit (6% of that difference), and HSE06's by up to 4 meV (1% of that one).", "The learned potential slightly favours polar forms. Of the first 135 cells that were searched again from another seed, two ended lower, by 1 and 4 meV per formula unit. "], "a_formula_unit_could_split_into": {"perovskite BaZrO₃": 4.0, "rock-salt BaO": 1.0}, "its energy over the compounds into which it could split, in meV per formula unit": {"r²SCAN+rVV10": -179.3, "PBEsol": -207.2, "LDA": -190.8, "HSE06": -204.9, "methods_agree_on_the_sign": "yes"}, "each_phase_in_r²SCAN+rVV10": {"Ruddlesden–Popper": {"space_group": "Ccce", "a_b_c_A": [4.193, 4.193, 38.561], "volume_per_formula_unit_A3": 339.04, "mean_bond_A_and_coordination": {"Ba": [2.924, 10.6], "Zr": [2.098, 6.0]}, "framework's_bonds": {"ideal": 48, "lost": 0, "new": 0}, "largest_shift_from_an_ideal_site_A": 0.06, "HSE06_gap_eV": 4.72}, "perovskite BaZrO₃": {"space_group": "I4/mcm", "a_b_c_A": [4.192, 4.197, 4.192], "volume_per_formula_unit_A3": 73.77, "mean_bond_A_and_coordination": {"Ba": [2.96, 11.9], "Zr": [2.098, 6.0]}, "framework's_bonds": {"ideal": 24, "lost": 0, "new": 0}, "largest_shift_from_an_ideal_site_A": 0.1, "HSE06_gap_eV": 4.75}, "rock-salt BaO": {"space_group": "Fm-3m", "a_b_c_A": [5.521, 5.521, 5.521], "volume_per_formula_unit_A3": 42.08, "mean_bond_A_and_coordination": {"Ba": [2.761, 6.0]}, "framework's_bonds": {"ideal": 48, "lost": 0, "new": 0}, "largest_shift_from_an_ideal_site_A": 0.0, "HSE06_gap_eV": 3.31}}, "run_times": ["a search with the learned potential PET-MAD, 3 runs (16 to 44 atoms): 40 to 167 s each on 16 vCPUs (AMD EPYC, Intel Xeon).", "PBEsol relaxation in VASP, 3 runs (44 atoms): 1,259 to 1,558 s each on 32 vCPUs (AMD EPYC, Intel Xeon).", "PBEsol forces on displaced atoms in VASP, 13 runs (44 atoms): 1,197 to 3,208 s each on 32 vCPUs (AMD EPYC, Intel Xeon).", "r²SCAN+rVV10 relaxation in VASP, 3 runs (44 atoms): 3,199 to 4,483 s each on 32 vCPUs (AMD EPYC).", "PBEsol permittivity and Born charges by perturbation theory in VASP, 2 runs (44 atoms): 7,900 to 11,281 s each on 32 vCPUs (AMD EPYC).", "r²SCAN+rVV10 forces on displaced atoms in VASP, 11 runs (44 atoms): 959 to 1,622 s each on 32 vCPUs (AMD EPYC, Intel Xeon).", "r²SCAN+rVV10 relaxation under constant forces in VASP (44 atoms): 2,787 s on 32 vCPUs (AMD EPYC).", "r²SCAN+rVV10 levels on a fine mesh in VASP (44 atoms): 726 s on 32 vCPUs (AMD EPYC).", "PBEsol relaxation under constant forces in VASP, 3 runs (44 atoms): 700 to 1,348 s each on 32 vCPUs (AMD EPYC).", "PBEsol levels on a fine mesh in VASP, 2 runs (44 atoms): 472 to 688 s each on 32 vCPUs (AMD EPYC).", "LDA relaxation in VASP, 2 runs (44 atoms): 727 to 1,298 s each on 32 vCPUs (AMD EPYC).", "LDA forces on displaced atoms in VASP, 5 runs (44 atoms): 1,111 to 1,864 s each on 32 vCPUs (AMD EPYC, Intel Xeon).", "LDA permittivity and Born charges by perturbation theory in VASP (44 atoms): 5,453 s on 32 vCPUs (AMD EPYC).", "LDA relaxation under constant forces in VASP, 3 runs (44 atoms): 450 to 1,414 s each on 32 vCPUs (AMD EPYC).", "LDA levels on a fine mesh in VASP (44 atoms): 326 s on 32 vCPUs (Intel Xeon).", "HSE06 single point in VASP, 3 runs (16 to 44 atoms): 317 to 2,185 s each on 32 vCPUs (AMD EPYC).", "dielectric-dependent hybrid single point in VASP (44 atoms): 2,678 s on 32 vCPUs (AMD EPYC).", "PBEsol relaxation in VASP, 6 runs (16 to 20 atoms): 161 to 1,376 s each on 16 vCPUs (AMD EPYC, Intel Xeon).", "PBEsol forces on displaced atoms in VASP, 2 runs (16 to 20 atoms): 486 to 1,087 s each on 16 vCPUs (AMD EPYC).", "r²SCAN+rVV10 relaxation in VASP, 3 runs (16 to 20 atoms): 866 to 1,271 s each on 16 vCPUs (AMD EPYC, Intel Xeon).", "PBEsol permittivity and Born charges by perturbation theory in VASP, 2 runs (16 to 20 atoms): 784 to 1,070 s each on 16 vCPUs (AMD EPYC).", "r²SCAN+rVV10 forces on displaced atoms in VASP, 4 runs (16 to 20 atoms): 663 to 1,448 s each on 16 vCPUs (AMD EPYC).", "LDA relaxation in VASP, 2 runs (16 to 20 atoms): 287 to 296 s each on 16 vCPUs (AMD EPYC).", "LDA forces on displaced atoms in VASP, 2 runs (16 to 20 atoms): 439 to 508 s each on 16 vCPUs (AMD EPYC).", "PBEsol levels on a fine mesh in VASP, 2 runs (16 to 20 atoms): 147 to 188 s each on 16 vCPUs (AMD EPYC, Intel Xeon)."]}